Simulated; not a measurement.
{"property": "nucleation of a metal on a surface: a small cluster, flat against heaped", "metal": "Mn", "atoms": 3, "substrate": "bare TiN(100)", "series": ["Mn clusters on bare TiN(100), by the number of atoms", "Clusters of 3 atoms on bare TiN(100), by the metal", "Clusters of 3 Mn atoms, by the substrate"], "slab": "The slab was cut from the bulk crystal, with 4 atomic layers. The lowest 2 are held at the bulk's places. Its cell has 104 atoms. ", "method": "Plane-wave PAW DFT, with a dipole correction, a 3×3 k-mesh and 0.15 eV of Gaussian smearing, from which the energies are extrapolated to none. r²SCAN+rVV10 (cutoff 510 eV) chose the structures. RPBE (510 eV) and PBEsol (510 eV) relaxed those again wherever they give a value, with no wider search. All are on r²SCAN+rVV10's lattice. In the DFT code each final energy had a search for lower electronic states with collinear spins, which doesn't try every magnetic order. There is no spin–orbit, zero-point or thermal term, and no vibrations were calculated. The free atom is in each method's lowest state, which needn't be the real atom's.", "search": "The learned potentials PET-MAD-S v1.6.0 and PET-OMat-S v1.0.0 (with D3) and a third one relaxed 370 random, grown and altered starts, and any that split or came within 4.3 Å of its periodic image was dropped. r²SCAN+rVV10 at 450 eV on a 2×2 k-mesh shifted off Γ began to relax 13 of their low structures, and went on with 6, of which 3 had the full settings. A potential also chose some of the relaxations' steps, but every structure here ends on DFT's own forces (at most 0.06 eV/Å, or 0.08 in the other relaxed methods).", "definitions": "A cluster is heaped if an atom sits on top of others, or stands over 1.2 Å above one and clearly further from the slab, so an upright one counts. Any other is called flat, and can be tilted, puckered or even three-dimensional. Either may be a saddle. One under which a bond of the slab has parted counts apart, as reacted. Reactions, alloying and defects weren't searched for. But for their difference, the energies are of the lower of flat and heaped, and a positive binding is a gain.", "known_errors": "This method missed our own marks against measurements. In r²SCAN+rVV10, dimers' binding on metals had a median error of 47% (0.09 eV; always guessing the measured median gives 34%), too strong in 6 of 14, with the right sign in 10 of 11 changes over 0.1 eV. Lone atoms' binding, nearly all on metals, had a median error of 26% (0.53 eV; always guessing the measured median gives 15%), too strong in 21 of 26, with the right sign in 48 of 62 changes over 0.1 eV. Whether the flat cluster of six is the lower gave the observed wetting in 50 of 59 pairs, and wrongly said 'wets' in 9 and 'does not wet' in 0, while guessing that metals alone are wetted gets 50. No nitride, silica or passivated face was among these. A search of twice the effort from another seed, on 25 random pairs of this sort, ended over 0.1 eV lower for 8 of 129 structures and as much higher for 1 (by at most 1.2 eV, or 11% of that one's binding against free atoms). It found 6 forms that the first hadn't, and missed 3. With a denser mesh (and a metal one layer thicker) or a wider sheet, the binding per atom of 12 clusters of four against free atoms moved by at most 0.09 eV (2%). Heaped less flat moved by at most 0.11 eV (10% of its mean size), but for one case whose new search missed the lowest heap, by 2.0 eV.", "energies_eV": {"heaped less flat, for the whole cluster (positive if flat is lower)": {"r²SCAN+rVV10": 0.36, "RPBE": -0.17, "PBEsol": 0.15}, "binding per atom, against lone adatoms": {"r²SCAN+rVV10": 0.6, "RPBE": 0.68, "PBEsol": 0.77}, "binding of the last atom, against a lone adatom": {"r²SCAN+rVV10": 0.93, "RPBE": 1.09, "PBEsol": 1.03}, "binding per atom, against free atoms": {"r²SCAN+rVV10": 2.21, "RPBE": 1.7, "PBEsol": 2.62}}, "agreement_on_the_sign": {"heaped less flat, for the whole cluster (positive if flat is lower)": "the methods disagree", "binding per atom, against lone adatoms": "all 3 methods agree"}, "changes_of_form": ["The methods' values for the flat cluster are of unlike magnetic states, whose atoms' moments sum to 13.3 μB in r²SCAN+rVV10, 12.4 μB in RPBE and 3.3 μB in PBEsol."], "structures_in_r²SCAN+rVV10": {"surface_cell_ang": [[10.77, 0.0], [0.0, 10.77]], "flat": {"shape": "a line", "raised_atoms": 0, "distances_between_neighbours_ang": [2.69, 2.69], "each_atom's_nearest_in_the_slab_ang": ["N 2.00", "N 1.98", "N 2.00"], "heights_over_the_clean_slab's_highest_atom_but_H_ang": [1.95, 1.91, 1.95], "largest_move_of_a_slab_atom_but_H_ang": 0.11, "bader_charge_e": 0.47, "atoms'_Hirshfeld_moments_muB": [4.5, 4.2, 4.5], "moment_of_the_cell_muB": 11.5, "work_function_eV": 3.66, "binding_within_the_cluster_lifted_off_and_frozen_eV": 1.23, "binding_of_that_frozen_cluster_to_the_slab_eV": 5.4, "distance_to_its_periodic_image_ang": 7.0, "atoms_from_its_middle_ang": ["Mn 1.50 2.23 0.01", "Mn 0.00 0.00 -0.03", "Mn -1.50 -2.23 0.01"], "nearest_slab_atoms_ang": ["N 0.00 0.00 -2.01", "N 1.66 2.49 -1.96", "N -1.66 -2.49 -1.96", "Ti -2.15 -0.37 -2.02", "Ti 2.15 0.37 -2.02", "Ti 0.48 -2.13 -2.02", "Ti -0.48 2.13 -2.02", "Ti 3.77 2.92 -2.07", "Ti -3.77 -2.92 -2.07", "Ti 1.25 4.61 -2.07", "Ti -1.25 -4.61 -2.07"]}, "heaped": {"shape": "planar", "raised_atoms": 1, "distances_between_neighbours_ang": [2.52, 2.52, 2.65], "each_atom's_nearest_in_the_slab_ang": ["N 4.32", "N 1.92", "N 1.92"], "heights_over_the_clean_slab's_highest_atom_but_H_ang": [4.02, 1.88, 1.88], "largest_move_of_a_slab_atom_but_H_ang": 0.13, "bader_charge_e": 0.27, "atoms'_Hirshfeld_moments_muB": [4.6, -4.2, -4.2], "moment_of_the_cell_muB": -3.2, "work_function_eV": 3.15, "binding_within_the_cluster_lifted_off_and_frozen_eV": 1.78, "binding_of_that_frozen_cluster_to_the_slab_eV": 4.49, "distance_to_its_periodic_image_ang": 8.7, "atoms_from_its_middle_ang": ["Mn 0.00 0.00 1.42", "Mn -0.74 -1.10 -0.71", "Mn 0.74 1.10 -0.71"], "nearest_slab_atoms_ang": ["N -0.83 -1.25 -2.63", "N 0.83 1.25 -2.63", "Ti -1.33 0.89 -2.68", "Ti 1.33 -0.89 -2.68", "Ti 2.95 1.68 -2.71", "Ti -2.95 -1.68 -2.71", "Ti -0.42 -3.37 -2.71", "Ti 0.42 3.38 -2.71"]}}, "lone_adatom": {"binding_against_the_free_atom_eV": {"r²SCAN+rVV10": 1.61, "RPBE": 1.02, "PBEsol": 1.85}, "in_r²SCAN+rVV10": {"each_atom's_nearest_in_the_slab_ang": ["N 2.01"], "heights_over_the_clean_slab's_highest_atom_but_H_ang": [1.98], "largest_move_of_a_slab_atom_but_H_ang": 0.07, "bader_charge_e": 0.07, "atoms'_Hirshfeld_moments_muB": [4.8], "moment_of_the_cell_muB": 4.0, "work_function_eV": 3.42}}, "free_atom's_unpaired_electrons": {"r²SCAN+rVV10": 5.0, "RPBE": 5.0, "PBEsol": 5.0}, "clean_slab_in_r²SCAN+rVV10": {"work_function_eV": 2.77}, "other_runs": "Those of the lone adatom, the clean slab and the other references are in this pair's record of two atoms, and each smaller cluster's in its own.", "run_times": ["relaxations with a learned potential, and not DFT, 4 runs (107 atoms): 1 to 11 s each on one shared H100.", "search for a cluster's structures on the learned potential PET-MAD-S v1.6.0 (107 atoms): 385 s on 8 vCPUs (AMD EPYC).", "search for a cluster's structures on the learned potential PET-OMat-S v1.0.0 (107 atoms): 303 s on 8 vCPUs (AMD EPYC).", "r²SCAN+rVV10 points of a first look at a cluster, in the DFT code, 4 runs (107 atoms): 197 to 925 s each on 16 vCPUs (AMD EPYC, AMD EPYC 9755, Intel Xeon).", "r²SCAN+rVV10 points of a first look at a cluster (first steps chosen on PET-MAD-S v1.6.0, corrected to them), in the DFT code, 4 runs (107 atoms): 259 to 1,150 s each on 16 vCPUs (AMD EPYC, Intel Xeon).", "r²SCAN+rVV10 points of a first look at a cluster (first steps chosen on PET-OMat-S v1.0.0, corrected to them), in the DFT code, 5 runs (107 atoms): 163 to 439 s each on 16 vCPUs (AMD EPYC, AMD EPYC 9755, Intel Xeon).", "r²SCAN+rVV10 points that relax a cluster, in the DFT code (107 atoms): 206 s on 16 vCPUs (AMD EPYC 9755).", "r²SCAN+rVV10 points that relax a cluster (first steps chosen on PET-MAD-S v1.6.0, corrected to them), in the DFT code (107 atoms): 627 s on 16 vCPUs (Intel Xeon).", "r²SCAN+rVV10 points that relax a cluster, with the search for lower states (first steps chosen on PET-OMat-S v1.0.0, corrected to them), in the DFT code (107 atoms): 1,500 s on 32 vCPUs (AMD EPYC 9755).", "r²SCAN+rVV10 points that relax a cluster, with the search for lower states, in the DFT code, 2 runs (107 atoms): 602 to 1,325 s each on 32 vCPUs (AMD EPYC, AMD EPYC 9755).", "RPBE points that relax a cluster, with the search for lower states (first steps chosen on PET-OMat-S v1.0.0, corrected to them), in the DFT code (107 atoms): 431 s on 32 vCPUs (AMD EPYC).", "PBEsol points that relax a cluster, with the search for lower states (first steps chosen on PET-OMat-S v1.0.0, corrected to them), in the DFT code (107 atoms): 2,219 s on 32 vCPUs (AMD EPYC 9755).", "r²SCAN+rVV10 single points of a cluster lifted off its slab, with the search for lower states, in the DFT code, 2 runs (3 atoms): 145 to 292 s each on 8 vCPUs (AMD EPYC 9755, Intel Xeon).", "RPBE points that relax a cluster, with the search for lower states, in the DFT code (107 atoms): 714 s on 32 vCPUs (AMD EPYC 9755).", "PBEsol points that relax a cluster, with the search for lower states, in the DFT code (107 atoms): 733 s on 32 vCPUs (Intel Xeon)."]}